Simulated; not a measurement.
{"formula": "LaScSn", "space_group": "I4/mmm", "property": "magnetic ground state among collinear orders", "method": {"name": "r²SCAN", "program": "dft", "known_error": "On metals with no moment on V to Ni or in an f shell in our tests, it told rightly whether a magnet has a net moment or is an antiferromagnet in 4 of 7, gave moments to 7 of 18 that have no magnetic order, and made weak magnets' moments several times too large. Its competing phases and elements may have used any of our builds. Put on one zero, their energies agreed within 0.13 meV per atom in nine of ten, but about one magnetic run in fifty ended in another state."}, "notes": ["The moments are spins alone, and a site's is that within a sphere whose radius is about 0.4 of its atom's shortest bond.", "The values with spin–orbit coupling rest on a further run, with no atom moved and the spins started along c. All the others leave it out.", "The polarisation is averaged over about 0.1 eV.", "r²SCAN can give a metal moments that are too large, or that the real one lacks, and can choose the wrong order."], "caution": "Some of these results are doubtful; see the notes after them.", "values": {"magnetic_order": "ferromagnetic", "kind_of_order_is_decided_in_this_method": true, "net_moment_μB_per_formula_unit": 1.0, "magnetisation_T": 0.13, "site_moments_μB": {"La": 0.25, "Sc": 0.27, "Sn": -0.05}, "spin_polarisation_at_fermi_level_percent": 68, "with_spin_orbit": {"sizes_of_spin_moments_μB": {"La": 0.25, "Sc": 0.27}, "net_spin_moment_μB_per_formula_unit": 1.01}, "without_it_on_the_same_k_points": {"sizes_of_spin_moments_μB": {"La": 0.25, "Sc": 0.27}, "net_spin_moment_μB_per_formula_unit": 1.0}, "list_of_orders": [{"order": "parallel spins", "energy_meV_per_magnetic_atom": 0}, {"order": "spins opposed in all of the La–La pairs at 5.98 Å (no moment on Sc)", "energy_meV_per_magnetic_atom": 16.1}, {"order": "spins opposed in half of the Sc–Sc pairs at 4.58 Å (0.1 μB on La and 0.3 μB on only half of the Sc)", "energy_meV_per_magnetic_atom": 26}]}, "structure": {"cell": {"a": 4.575, "c": 17.012}, "sites": [["La", "4e", 0, 0, 0.1756], ["Sc", "4c", 0, 0.5, 0], ["Sn", "4e", 0, 0, 0.379]], "relaxed_in": "r²SCAN", "starting_structure": "a guess, made by putting other elements into another crystal's structure, and relaxing or resizing it with learned potentials"}, "ground_state": {"method": "r²SCAN", "program": "dft", "energy_above_hull_meV_per_atom": 0}, "notes_on_the_results": {"notes": ["By their coarse meshes of k-points, the list's energies can be several meV off.", "This is the lowest state found from 11 collinear starts. The list's distances and energies, per La or Sc atom, are from rougher runs with fewer k-points, on the structure relaxed from parallel spins. With the two compared states relaxed and with the full k-points, the best other state (spins opposed in half of the La–Sc pairs at 3.76 Å, none of Sc–Sc at 4.58 Å and all of La–La at 5.98 Å) lies 9.7 meV per La or Sc atom higher. The list leaves out further states, from +45 up."]}}